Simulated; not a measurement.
{"formula": "La2Ni5Pt5", "space_group": "Pmmm", "property": "magnetic ground state among collinear orders", "method": {"name": "r²SCAN", "program": "dft", "known_error": "On metals of V to Ni other than oxides and halides in our tests, it told rightly whether a magnet has a net moment or is an antiferromagnet in 82 of 96, made strong magnets' net moments 14% too large on average, and gave moments to 13 of 22 that have no magnetic order. Its competing phases and elements may have used any of our builds. Put on one zero, their energies agreed within 0.13 meV per atom in nine of ten, but about one magnetic run in fifty ended in another state."}, "notes": ["The moments are spins alone, and a site's is that within a sphere whose radius is about 0.4 of its atom's shortest bond.", "A label such as La2 counts that element's sites, in the structure's order.", "The values with spin–orbit coupling rest on a further run, with no atom moved and the spins started along c. All the others leave it out.", "Plain r²SCAN's moments in the antiferromagnetic metals that we tested were about right where the measured ones are large, but 1 to 2 μB too high where those are about 2 μB or less. Plain r²SCAN also gives moments, small or large, to many metals that have no magnetic order."], "caution": "Some of these results are doubtful; see the notes after them.", "structure": {"cell": {"a": 4.054, "b": 5.381, "c": 8.985}, "sites": [["La", "1a", 0, 0, 0], ["La", "1g", 0, 0.5, 0.5], ["Ni", "1d", 0.5, 0, 0.5], ["Ni", "2q", 0, 0, 0.3501], ["Ni", "2r", 0, 0.5, 0.168], ["Pt", "1f", 0.5, 0.5, 0], ["Pt", "4v", 0.5, 0.2481, 0.2593]], "relaxed_in": "r²SCAN", "starting_structure": "a guess, made by putting other elements into another crystal's structure, and relaxing or resizing it with learned potentials"}, "values": {"magnetic_order": "antiferromagnetic", "kind_of_order_is_decided_in_this_method": false, "net_moment_μB_per_formula_unit": 0.0, "site_moments_μB": {"La2": [0.05, -0.05], "Ni1": [0.64, -0.64], "Ni2": [0.49, -0.49], "Ni3": [0.33, -0.33], "Pt2": [0.12, -0.12]}, "with_spin_orbit": {"sizes_of_spin_moments_μB": {"Ni": {"from": 0.3, "to": 0.62}}}, "without_it_on_the_same_k_points": {"sizes_of_spin_moments_μB": {"Ni": {"from": 0.32, "to": 0.65}}}, "list_of_orders": [{"order": "the ground state's order (spins opposed in none of the Ni2–Ni2 pairs at 2.69 Å, all of the Ni3–Ni3 pairs at 3.03 Å, none of the Ni2–Ni2 pairs at 4.06 Å, none of the Ni1–Ni1 pairs at 5.38 Å and all of the Ni2–Ni2 pairs at 6.30 Å)", "energy_meV_per_magnetic_atom": -1.1}, {"order": "parallel spins", "energy_meV_per_magnetic_atom": 0}, {"order": "spins opposed in none of the Ni2–Ni2 pairs at 2.69 Å, none at 4.06 Å, all of the Ni1–Ni1 pairs at 5.38 Å and none of the Ni2–Ni2 pairs at 6.30 Å (0.5 μB on only 3/5 of the Ni)", "energy_meV_per_magnetic_atom": 6.2}]}, "ground_state": {"method": "r²SCAN", "program": "dft", "energy_above_hull_meV_per_atom": 2}, "notes_on_the_results": {"notes": ["By their coarse meshes of k-points, the list's energies can be several meV off.", "The magnetic order is undecided, since the lowest states are too close to rank with confidence. One of them has a net moment of 2.8 μB per formula unit, and the values are for another. Spins are parallel out to 2.69 Å, and opposed in all of the Ni3–Ni3 pairs at 3.02 Å and in none of the Ni2–Ni3 pairs at 3.15 Å.", "This is the lowest state found from 38 collinear starts. The list's distances and energies, per Ni, are from rougher runs with fewer k-points, on the structure relaxed from parallel spins. With the two compared states relaxed and with the full k-points, this state lies 0.7 meV per Ni below parallel spins. The list leaves out further states, from +10.5 up."]}}